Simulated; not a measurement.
{"property": "nucleation of a metal on a surface: a small cluster, flat against heaped", "metal": "Pd", "atoms": 2, "substrate": "monolayer MoS₂", "series": ["Pd clusters on monolayer MoS₂, by the number of atoms", "Clusters of 2 atoms on monolayer MoS₂, by the metal", "Clusters of 2 Pd atoms, by the substrate"], "slab": "It's one free-standing layer. Its cell has 48 atoms.", "method": "Plane-wave PAW DFT, with a dipole correction, a 2×2 k-mesh and 0.03 eV of Gaussian smearing, from which the energies are extrapolated to none. r²SCAN+rVV10 (cutoff 450 eV) chose the structures. PBEsol (420 eV) and rev-vdW-DF2 (420 eV) relaxed those again wherever they give a value, with no wider search. Each of these has its own lattice constant. HSE06+D3(BJ) (420 eV) gives single points on r²SCAN+rVV10's structures. In the DFT code each final energy had a search for lower electronic states with collinear spins, which doesn't try every magnetic order. There is no spin–orbit, zero-point or thermal term, and no vibrations were calculated. The free atom is in each method's lowest state, which needn't be the real atom's.", "search": "The learned potentials PET-MAD-S v1.6.0 and PET-OMat-S v1.0.0 (with D3) and a third one relaxed 350 random, grown and altered starts, and any that split or came within 4.3 Å of its periodic image was dropped. r²SCAN+rVV10 at 450 eV on a 1×1 k-mesh shifted off Γ began to relax 7 of their low structures, and went on with 1, of which 1 had the full settings. A potential also chose some of the relaxations' steps, but every structure here ends on DFT's own forces (at most 0.06 eV/Å, or 0.08 in the other relaxed methods).", "definitions": "A cluster is heaped if an atom sits on top of others, or stands over 1.2 Å above one and clearly further from the slab, so an upright one counts. Any other is called flat, and can be tilted, puckered or even three-dimensional. Either may be a saddle. One under which a bond of the slab has parted counts apart, as reacted. Reactions, alloying and defects weren't searched for. But for their difference, the energies are of the lower of flat and heaped, and a positive binding is a gain.", "known_errors": "This method missed our own marks against measurements. In r²SCAN+rVV10, dimers' binding on metals had a median error of 47% (0.09 eV; always guessing the measured median gives 34%), too strong in 6 of 14, with the right sign in 10 of 11 changes over 0.1 eV. Lone atoms' binding, nearly all on metals, had a median error of 26% (0.53 eV; always guessing the measured median gives 15%), too strong in 21 of 26, with the right sign in 48 of 62 changes over 0.1 eV. Whether the flat cluster of six is the lower gave the observed wetting in 50 of 59 pairs, and wrongly said 'wets' in 9 and 'does not wet' in 0, while guessing that metals alone are wetted gets 50. No nitride, silica or passivated face was among these. A search of twice the effort from another seed, on 25 random pairs of this sort, ended over 0.1 eV lower for 8 of 129 structures and as much higher for 1 (by at most 1.2 eV, or 11% of that one's binding against free atoms). It found 6 forms that the first hadn't, and missed 3. With a denser mesh (and a metal one layer thicker) or a wider sheet, the binding per atom of 12 clusters of four against free atoms moved by at most 0.09 eV (2%). Heaped less flat moved by at most 0.11 eV (10% of its mean size), but for one case whose new search missed the lowest heap, by 2.0 eV.", "doubts": ["Bulk Pd is magnetic in r²SCAN+rVV10, which the real metal isn't."], "energies_eV": {"binding per atom, against lone adatoms": {"r²SCAN+rVV10": 0.07, "PBEsol": 0.07, "rev-vdW-DF2": 0.06, "HSE06+D3(BJ)": 0.05}, "binding of the last atom, against a lone adatom": {"r²SCAN+rVV10": 0.13, "PBEsol": 0.13, "rev-vdW-DF2": 0.13, "HSE06+D3(BJ)": 0.1}, "energy per atom over the bulk metal": {"r²SCAN+rVV10": 1.73, "PBEsol": 1.6, "rev-vdW-DF2": 1.62}, "binding per atom, against free atoms": {"r²SCAN+rVV10": 2.71, "PBEsol": 2.85, "rev-vdW-DF2": 2.4, "HSE06+D3(BJ)": 2.33}}, "agreement_on_the_sign": {"binding per atom, against lone adatoms": "all 4 methods agree"}, "forms_not_found": {"heaped": "The potentials' search gave no heaped structure, so DFT tried none."}, "structures_in_r²SCAN+rVV10": {"surface_cell_ang": [[12.69, 0.0], [6.34, 10.99]], "flat": {"shape": "a line", "raised_atoms": 0, "distances_between_neighbours_ang": [3.0], "each_atom's_nearest_in_the_slab_ang": ["S 2.28, S 2.33, S 2.40", "S 2.28, S 2.33, S 2.40"], "heights_over_the_clean_slab's_highest_atom_but_H_ang": [1.38, 1.38], "largest_move_of_a_slab_atom_but_H_ang": 0.14, "bader_charge_e": 0.36, "atoms'_Hirshfeld_moments_muB": [0.0, 0.0], "moment_of_the_cell_muB": 0.0, "highest_filled_and_lowest_empty_level_on_the_mesh_from_the_vacuum_eV": [-5.36, -3.82], "binding_within_the_cluster_lifted_off_and_frozen_eV": 0.91, "binding_of_that_frozen_cluster_to_the_slab_eV": 4.51, "distance_to_its_periodic_image_ang": 9.7, "atoms_from_its_middle_ang": ["Pd 0.75 1.30 0.00", "Pd -0.75 -1.30 0.00"], "nearest_slab_atoms_ang": ["S 0.94 -0.54 -1.33", "S -0.85 2.33 -1.34", "S -2.44 -0.43 -1.34", "S -0.77 -3.31 -1.32", "S 2.48 2.32 -1.32", "Mo -0.77 -1.40 -2.88", "Mo 0.83 1.37 -2.88"]}}, "states_in_HSE06+D3(BJ)": {"flat": {"moment_of_the_cell_muB": 0.0, "highest_filled_and_lowest_empty_level_on_the_mesh_from_the_vacuum_eV": [-5.68, -3.65]}, "clean slab": {"band_edges_from_the_vacuum_on_a_3x3_mesh_through_Gamma_eV": [-6.38, -4.23]}}, "lone_adatom": {"binding_against_the_free_atom_eV": {"r²SCAN+rVV10": 2.64, "PBEsol": 2.78, "rev-vdW-DF2": 2.34, "HSE06+D3(BJ)": 2.28}, "in_r²SCAN+rVV10": {"each_atom's_nearest_in_the_slab_ang": ["S 2.32, S 2.32, S 2.32"], "heights_over_the_clean_slab's_highest_atom_but_H_ang": [1.32], "largest_move_of_a_slab_atom_but_H_ang": 0.13, "bader_charge_e": 0.22, "atoms'_Hirshfeld_moments_muB": [0.0], "moment_of_the_cell_muB": 0.0, "highest_filled_and_lowest_empty_level_on_the_mesh_from_the_vacuum_eV": [-5.69, -3.92]}}, "free_atom's_unpaired_electrons": {"r²SCAN+rVV10": 0.0, "PBEsol": 0.0, "rev-vdW-DF2": 0.0, "HSE06+D3(BJ)": 0.0}, "bulk_metal_cohesive_energy_eV": {"r²SCAN+rVV10": 4.44, "PBEsol": 4.44, "rev-vdW-DF2": 4.02}, "clean_slab_in_r²SCAN+rVV10": {"band_edges_from_the_vacuum_on_a_3x3_mesh_through_Gamma_eV": [-6.16, -4.39]}, "run_times": ["relaxations with a learned potential, and not DFT, 5 runs (49 to 50 atoms): 1 to 11 s each on one shared H100.", "search for a cluster's structures on the learned potential PET-MAD-S v1.6.0, 2 runs (49 to 50 atoms): 59 to 172 s each on 8 vCPUs (Intel Xeon).", "search for a cluster's structures on the learned potential PET-OMat-S v1.0.0, 2 runs (49 to 50 atoms): 54 to 161 s each on 8 vCPUs (Intel Xeon).", "r²SCAN+rVV10 points of a first look at a cluster, in the DFT code, 6 runs (49 to 50 atoms): 70 to 198 s each on 8 vCPUs (AMD EPYC, AMD EPYC 9755, Intel Xeon).", "r²SCAN+rVV10 points of a first look at a cluster (first steps chosen on PET-MAD-S v1.6.0, corrected to them), in the DFT code, 5 runs (49 to 50 atoms): 85 to 583 s each on 8 vCPUs (AMD EPYC, Intel Xeon).", "r²SCAN+rVV10 points of a first look at a cluster (first steps chosen on PET-OMat-S v1.0.0, corrected to them), in the DFT code, 4 runs (49 to 50 atoms): 89 to 190 s each on 8 vCPUs (AMD EPYC, AMD EPYC 9755, Intel Xeon).", "r²SCAN+rVV10 points that relax a cluster (first steps chosen on PET-OMat-S v1.0.0, corrected to them), in the DFT code (50 atoms): 42 s on 8 vCPUs (AMD EPYC 9755).", "r²SCAN+rVV10 points that relax a cluster, with the search for lower states (first steps chosen on PET-OMat-S v1.0.0, corrected to them), in the DFT code (50 atoms): 438 s on 16 vCPUs (AMD EPYC 9755).", "PBEsol points that relax a cluster, with the search for lower states (first steps chosen on PET-OMat-S v1.0.0, corrected to them), in the DFT code (50 atoms): 80 s on 16 vCPUs (Intel Xeon).", "rev-vdW-DF2 points that relax a cluster, with the search for lower states (first steps chosen on PET-OMat-S v1.0.0, corrected to them), in the DFT code (50 atoms): 110 s on 16 vCPUs (AMD EPYC 9755).", "HSE06+D3(BJ) single point of a cluster on its slab, with the search for lower states, in the DFT code, 2 runs (49 to 50 atoms): 736 to 1,014 s each on 32 vCPUs (AMD EPYC 9755).", "r²SCAN+rVV10 single points of a cluster lifted off its slab, with the search for lower states, in the DFT code (2 atoms): 59 s on 8 vCPUs (AMD EPYC 9755).", "r²SCAN+rVV10 scan of a sheet's lattice constant in the DFT code (3 atoms): 13 s on 8 vCPUs (AMD EPYC).", "r²SCAN+rVV10 relaxation of a clean slab (48 atoms): 125 s on 16 vCPUs (AMD EPYC).", "test of whether clusters break a slab's bonds, on the learned potential PET-MAD-S v1.6.0 (52 atoms): 81 s on 4 vCPUs (Intel Xeon).", "test of whether clusters break a slab's bonds, on the learned potential PET-OMat-S v1.0.0 (52 atoms): 60 s on 4 vCPUs (Intel Xeon).", "drawing of a cluster's random starts, 14 runs (49 to 54 atoms): 1 to 3 s each on 4 vCPUs (AMD EPYC, Intel Xeon).", "r²SCAN+rVV10 points that relax a cluster (first steps chosen on PET-MAD-S v1.6.0, corrected to them), in the DFT code, 2 runs (49 atoms): 52 to 155 s each on 8 vCPUs (Intel Xeon).", "r²SCAN+rVV10 points that relax a cluster, with the search for lower states (first steps chosen on PET-MAD-S v1.6.0, corrected to them), in the DFT code (49 atoms): 367 s on 16 vCPUs (AMD EPYC 9755).", "PBEsol scan of a sheet's lattice constant in the DFT code (3 atoms): 12 s on 8 vCPUs (AMD EPYC).", "PBEsol relaxation of a clean slab, 2 runs (48 atoms): 7 to 36 s each on 16 vCPUs (AMD EPYC).", "PBEsol points that relax a cluster, with the search for lower states (first steps chosen on PET-MAD-S v1.6.0, corrected to them), in the DFT code (49 atoms): 71 s on 16 vCPUs (Intel Xeon).", "rev-vdW-DF2 scan of a sheet's lattice constant in the DFT code (3 atoms): 16 s on 8 vCPUs (AMD EPYC).", "rev-vdW-DF2 relaxation of a clean slab, 2 runs (48 atoms): 13 to 48 s each on 16 vCPUs (AMD EPYC).", "rev-vdW-DF2 points that relax a cluster, with the search for lower states (first steps chosen on PET-MAD-S v1.6.0, corrected to them), in the DFT code (49 atoms): 77 s on 16 vCPUs (AMD EPYC).", "r²SCAN+rVV10 single point of a clean slab, with the search for lower states, in the DFT code (48 atoms): 108 s on 16 vCPUs (AMD EPYC).", "r²SCAN+rVV10 states of a free atom in the DFT code (1 atoms): 108 s on 8 vCPUs (AMD EPYC).", "r²SCAN+rVV10 relaxation of a bulk metal in the DFT code (1 atoms): 9 s on 8 vCPUs (AMD EPYC).", "r²SCAN+rVV10 single point of a clean slab, for its band edges, in the DFT code (48 atoms): 11 s on one H200.", "PBEsol single point of a clean slab, with the search for lower states, in the DFT code (48 atoms): 35 s on 16 vCPUs (AMD EPYC).", "PBEsol states of a free atom in the DFT code (1 atoms): 14 s on 8 vCPUs (AMD EPYC).", "PBEsol relaxation of a bulk metal in the DFT code (1 atoms): 7 s on 8 vCPUs (AMD EPYC).", "rev-vdW-DF2 single point of a clean slab, with the search for lower states, in the DFT code (48 atoms): 43 s on 16 vCPUs (AMD EPYC).", "rev-vdW-DF2 states of a free atom in the DFT code (1 atoms): 28 s on 8 vCPUs (AMD EPYC).", "rev-vdW-DF2 relaxation of a bulk metal in the DFT code (1 atoms): 9 s on 8 vCPUs (AMD EPYC).", "HSE06+D3(BJ) single point of a clean slab, with the search for lower states, in the DFT code (48 atoms): 298 s on 32 vCPUs (AMD EPYC).", "HSE06+D3(BJ) states of a free atom in the DFT code (1 atoms): 29 s on 8 vCPUs (AMD EPYC).", "HSE06+D3(BJ) single point of a clean slab, for its band edges, in the DFT code (48 atoms): 9 s on one H200."]}